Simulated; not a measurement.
{"series": "Adsorption of the compounds MI4 on bare anatase TiO₂(101)", "what_changes": "the central atom M", "about": "These values are gathered from the members' own records, and the series may have further members that aren't given here. A pair of members is compared in the methods that have both. The methods disagree on it if two put it in opposite orders, each by more than any stated margin, and it's otherwise too close to tell if one is within that margin. Signs are counted likewise. A percentage is null where the mean size is within the margin. Agreement between methods doesn't show that they're right.", "quantities": [{"quantity": "adsorption energy, in eV", "methods_and_checks": ["Plane-wave PAW DFT, with one adsorbate in a periodic slab's cell. A learned potential proposed the poses, r²SCAN+rVV10 relaxed the best, and the other functionals took its lowest structure, which they relaxed again on metals and left as it was elsewhere, so another form may be lower in them. Each value is for the lowest structure found in which the adsorbate stays whole, counted from the clean slab and the free adsorbate, and is negative for binding. A member that reacted in every start, or in effect in its lowest structure, is missing. Reactions weren't searched for and no barrier was calculated, so a member with no remark on a lower product may be only metastable too. Members can also differ in their cell, as each one's coverage shows, and unlike surfaces in their slab's thickness and in how fully they're ended."], "members": [{"member": "SiI4", "note": "0.9 per nm²; I bonded to the surface's Ti at 2.83 Å; the search also met a lower product of a reaction, at -1.87 eV in r²SCAN+rVV10; its class is unchecked against measurements", "r²SCAN+rVV10": -1.13, "rev-vdW-DF2": -0.85, "RPBE-D3": -0.65, "HSE06-D3": -1.66, "ωB97M-V": -1.12}, {"member": "TiI4", "note": "0.9 per nm²; Ti bonded to the surface's O at 1.89 Å; its class is unchecked against measurements", "r²SCAN+rVV10": -1.81, "rev-vdW-DF2": -1.44, "RPBE-D3": -1.37, "HSE06-D3": -2.46, "ωB97M-V": -1.96}, {"member": "HfI4", "note": "0.9 per nm²; Hf bonded to the surface's O at 2.07 Å; its class is unchecked against measurements", "r²SCAN+rVV10": -2.52, "rev-vdW-DF2": -2.03, "RPBE-D3": -1.64, "HSE06-D3": -3.22, "ωB97M-V": -2.69}], "agreement": {"margin": 0.05, "all methods": {"on_each_member's_sign": {"agree": 3, "disagree": 0}, "on_each_pair's_order": {"agree": 3, "disagree": 0}}, "rev-vdW-DF2 against r²SCAN+rVV10": {"on_each_member's_sign": {"agree": 3, "disagree": 0}, "on_each_pair's_order": {"agree": 3, "disagree": 0}, "mean_difference": 0.38, "mean_absolute_difference_as_percent_of_the_mean_size": 20.9, "mean_absolute_difference_in_changes_between_members_as_percent_of_their_mean_size": 15.1}, "RPBE-D3 against r²SCAN+rVV10": {"on_each_member's_sign": {"agree": 3, "disagree": 0}, "on_each_pair's_order": {"agree": 3, "disagree": 0}, "mean_difference": 0.6, "mean_absolute_difference_as_percent_of_the_mean_size": 33.0, "mean_absolute_difference_in_changes_between_members_as_percent_of_their_mean_size": 31.7}, "HSE06-D3 against r²SCAN+rVV10": {"on_each_member's_sign": {"agree": 3, "disagree": 0}, "on_each_pair's_order": {"agree": 3, "disagree": 0}, "mean_difference": -0.627, "mean_absolute_difference_as_percent_of_the_mean_size": 34.4, "mean_absolute_difference_in_changes_between_members_as_percent_of_their_mean_size": 12.2}, "ωB97M-V against r²SCAN+rVV10": {"on_each_member's_sign": {"agree": 3, "disagree": 0}, "on_each_pair's_order": {"agree": 3, "disagree": 0}, "mean_difference": -0.103, "mean_absolute_difference_as_percent_of_the_mean_size": 6.0, "mean_absolute_difference_in_changes_between_members_as_percent_of_their_mean_size": 12.9}}}]}